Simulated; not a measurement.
{"formula": "SrAgGa3", "space_group": "I-4m2", "property": "plasma frequency and Fermi velocity", "method": {"name": "r²SCAN", "program": "The DFT code and BoltzTraP2 26.3.1", "known_error": "In our tests on 28 metals, its plasma frequencies missed the measured ones by 13% in the median and were mostly too high, most of all in the magnets Fe and FeSn, at 1.7 and 2.6 times the measured."}, "notes": ["BoltzTraP2 interpolated the bands from 180 irreducible k-points. The sums over the Fermi surface are at 300 K, without spin–orbit coupling. The plasma frequency is Drude's, unscreened. All electrons are taken to have one mean free path λ, which isn't calculated. Correlations that make electrons heavier are left out."], "values": {"plasma_frequency_eV": 5.55, "rms_fermi_velocity_1e5_m_per_s": 9.15, "resistivity_times_mean_free_path_1e-16_ohm_m2": 14.8, "lowest_plasma_frequency_eV": 5.31, "highest_plasma_frequency_eV": 6.0, "resistivity_times_mean_free_path_along_best_axis_1e-16_ohm_m2": 13.8, "resistivity_times_mean_free_path_along_worst_axis_1e-16_ohm_m2": 15.3}, "structure": {"cell": {"a": 4.406, "c": 10.886}, "sites": [["Sr", "2a", 0, 0, 0], ["Ag", "2c", 0, 0.5, 0.25], ["Ga", "2d", 0, 0.5, 0.75], ["Ga", "4e", 0, 0, 0.3835]], "relaxed_in": "r²SCAN", "starting_structure": "a guess, made by putting other elements into another crystal's structure, and relaxing or resizing it with learned potentials"}, "ground_state": {"method": "r²SCAN", "program": "dft", "energy_above_hull_meV_per_atom": 0, "magnetic_order": "none"}, "notes_on_the_results": {"notes": ["The plasma frequency is 5.31 eV in the ab plane and 6.00 along c, with a root mean square of 5.55. On their own k-mesh, these sums have 0.30 states per eV and atom at the Fermi level.", "The resistivity times λ is 15.3 × 10⁻¹⁶ Ω m² in the ab plane and 13.8 along c, with a harmonic mean of 14.8."]}, "run_times": {"this_property": ["r²SCAN single point with band energies, 3 runs (5 atoms, 400 k-points): from 14 s (bands at 89 k-points) to 28 s (bands at 320 k-points) on 4 vCPUs (AMD EPYC), summing to 63 s.", "BoltzTraP2, band interpolation and Boltzmann transport, 2 runs (5 atoms, 3 bands): 5 s (180 irreducible k-points) and 6 s (89 irreducible k-points) on 4 vCPUs (AMD EPYC).", "Together these used 4.9 vCPU-minutes."]}}